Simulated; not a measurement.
{"film": "amorphous In–Ga–Zn oxide (In:Ga:Zn = 2:1:1)", "defect": "one added O", "series": "Added O atoms in amorphous In–Ga–Zn oxide (In:Ga:Zn = 2:1:1), from site to site", "method": "Plane-wave PAW DFT in our DFT code, at the one k-point (¼, ¼, ¼) and at the film's own fixed lattice. r²SCAN found the structures, with the middle of a smooth cutoff at 330 eV in the searches and then at 540 eV. HSE06, DD-PBE0 and HISS are single points at those structures, at 510 eV. DD-PBE0 has 1/ε∞ = 0.267 of exact exchange, by the film's calculated ε∞, and HISS is a double range-separated hybrid. An even number of electrons was relaxed without spin, and then tested for a lower magnetic state in r²SCAN, but in the hybrids only at a peroxide's saddles with a narrow gap. \"HSE06, relaxed\" is no single point, but has each structure converged again in HSE06. At each charge DFT relaxed starting structures about the site. Where a first round of those gave a form of the wanted sort, with an even number of electrons, a learned potential proposed more. The lowest form of that sort was taken, which needn't be the lowest in the cell. Where hops were searched, it then settled, step by step, into any lower minimum that it reaches with its charge kept, either over less than 0.2 eV or, if that minimum is no hop away, by a way no higher than its lowest hop. The film wasn't annealed about it. At −2 the added O is an oxide ion like the rest, and is taken to be the one that is left over when all O are matched to the perfect film's sites by the least movement. At 0 two O are bonded, as a peroxide. The first starts lay within about 3.5 Å of the chosen O, and were followed wherever they relaxed to. The charge −1, which has one hole within 4.2 Å of the added O, was searched from their forms. A single hole counts as trapped if two atoms have at least 0.45 of its spin in r²SCAN, by Hirshfeld's moments. r²SCAN tends to spread a hole, and to distort the film too little about it. It may find none where a hybrid would, and the hybrids' single points may bind one too weakly. That, or a missed form, would make the correlation energy U too low. So a hole was also relaxed in HSE06 directly, with the metals pushed back from one O near the defect, and the spin set there. It began from r²SCAN's lowest minimum, or from the form with no hole, and r²SCAN's starts may include its result. In \"HSE06, relaxed\", levels and comparisons between sites take the lower of the two forms, unless that hole went over 4.2 Å away. Where it's over 0.1 eV the lower, those comparisons leave out the other methods' values that involve this charge, as a film's means always do. They leave out those values in every method where HSE06's hole didn't stay at the defect, and r²SCAN's lies over 0.2 eV above one that spread or went elsewhere. A hop moves the defect by over 1.5 Å, or changes which anions are bonded to each other. It keeps its charge all the way, and in r²SCAN has a barrier back of at least 0.15 eV. Ways on which the charge leaves for a band weren't aimed at, and don't count. An oxide ion often moves by pushing on the next, so any O within 3 Å of it may make that move. But where the spare's own place moves no more than 1.5 Å, it's called a rearrangement, and isn't ranked among the ion's hops. A peroxide's paths were searched without spin, so a lower one on which its two holes part would be missed. A hop's barrier is r²SCAN's highest saddle over the start, with no zero-point energy or correction for images. Where it has several, those within 0.1 eV of that one were tested too, and some lower ones, as where its prefactor is large. So was every saddle at which a peroxide's bond is over 1.6 Å long, or shared with a third O, as the hybrids raise those. Its rate adds the waiting time over any of them that lengthens the wait by a quarter or more in some method. An untested one may still be the slowest. A rate is along that one way, and counts no time in any minimum but the start. A hop's end may fall further. A single hop may be undone, so these aren't the activation energies of diffusion. Climbing-image nudged elastic bands (NEBs) ran towards the likeliest neighbouring minima. A saddle was sought at each hump, and any that converged was relaxed down both sides, until saddles, or NEBs with no hump, joined the two ends, or a few rounds had run. The lowest hops found are given, with each sort of end in turn. Rates are from harmonic transition-state theory with quantum modes and no thermal expansion, times Skodje and Truhlar's tunnelling factor for a parabolic barrier. A prefactor is one saddle's rate divided by exp(−barrier/kT), so it includes the zero-point energy, which the barrier leaves out. Every method's rate has r²SCAN's prefactor, in which any other mode within 15 cm⁻¹ of zero counts as 15. The modes are the whole cell's, at the lower cutoff. Structures and charges are r²SCAN's. A way that was still unjoined after a few rounds of NEBs was dropped, unless those put it under every joined hop, in which case more were run. In, Ga and Zn count as bonded to O, F or N within 2.65, 2.35 and 2.5 Å, and to Cl within 0.35 more. Two anions are bonded within 2.1 Å, or 2.3 with Cl. A metal's count of O leaves out an added O₂. Its bond to O is broken or made if it passes that length by 0.15 Å on both sides.", "film's_making": "The film is modelled by 8 cubic, periodic and stoichiometric cells of 171 atoms, with no surface and no hydrogen of their own. A learned potential cooled each from a melt, at 10 K/ps from 1,900 to 700 K, at no pressure. r²SCAN relaxed the cells to zero pressure, though a cube keeps a shear stress of about 1 GPa, and aged them: it put a vacancy (neutral, and +2) or a proton at each O, or a hydride beside each metal atom, relaxed, undid that and relaxed again, and kept any form that was over 0.04 eV lower with no O–O or metal–metal bond. A wider search can still find lower ones. A sputtered or ALD film isn't made so, and its structure may differ.", "known_errors": "At 14 sites of seven such defects in two compositions, r²SCAN's search was repeated with about twice the starts and paths. Two, of F and Cl in an O's place, found lower starts and hadn't ended. Of the others' 14 lowest barriers, eight stayed within 0.05 eV, and six fell, by 3 to 23%, so a lower hop is often missed. Converged again in cells four times as large, in r²SCAN at the lower cutoff, 13 barriers moved by 0.06 eV (root mean square; 4% of their mean), and one of them by about 20%. Another, which moves 26 atoms, didn't converge there. At the same structures, 94 r²SCAN barriers, none of them O₂'s, differed in VASP by 0.05 eV (root mean square; 4% of their mean), and the oxide ion's by 9%. Against the RPA at the same structures, 131 barriers of F, Cl, N₂ and the oxide ion differed by 8% in r²SCAN, 4% in HSE06, 5% in DD-PBE0 and 14% in HISS (root mean squares, over their mean of 1.3 eV). But 31 of a peroxide were on average 5% under the RPA's in r²SCAN, and 28% over it in HSE06, 33% in DD-PBE0 and 55% in HISS. These defects' prefactors weren't tested, and nor was the harmonic approximation.", "lab_check": "We know of no measured barrier or rate that is surely this defect's, so these values are unchecked.", "cell": {"atoms": "In36 Ga18 Zn18 O99", "side_Å": 13.19, "film's_density_g/cm³": 6.1}, "site": "cell 5, site 146, an O that was chosen at random, apart from its cell's others", "charges": [{"charge": "−2", "start": {"it_is": "an oxide ion", "its_anions": [{"atom": "O", "its_metals_(and_how_many_O_each_has)": "Zn at 2.02 Å (5 O), Ga at 2.04 Å (5 O), In at 2.12 Å (6 O), In at 2.44 Å (6 O)", "Bader_charge_e": -1.33}]}, "other_charges'_lowest_forms,_with_electrons_at_the_conduction_edge": {"0": {"away_Å": 6.2, "over_this_start,_with_that_move_but_no_barrier_eV": {"r²SCAN": 1.19, "HSE06": 1.59, "DD-PBE0": 2.35, "HISS": 2.59, "HSE06, relaxed": 1.63}}, "−1": {"away_Å": 0.1, "over_this_start,_with_that_move_but_no_barrier_eV": {"r²SCAN": 0.64, "HSE06": 1.07, "DD-PBE0": 1.47, "HISS": 1.62, "HSE06, relaxed": 1.08}}}, "search": "22 relaxations at neighbouring places, 23 NEBs and 33 saddles, some of which may be the same, with some steps of its lowest way taken from another search in this cell, whose relaxations and NEBs aren't in these counts", "hops": [{"hop": "the spare oxide ion moves on", "the_spare's_place_moves,_whichever_O_takes_it,_by_Å": 4.91, "saddles_on_the_way": 3, "film's_change": {"furthest_move": "O by 2.11 Å", "move_over_0.5_Å": "6 O, 2 In and 1 Zn", "bonds_broken": "4 In–O, 1 Ga–O and 1 Zn–O", "bonds_made": "5 In–O and 2 Zn–O"}, "saddle": {"its_unstable_mode_moves_most": "O", "moving_O's_metals": "In at 2.08 Å (5 O), In at 2.16 Å (6 O)", "atoms_within_3.5_Å_of_the_moving_O_xyz": "O 0.00 0.00 0.00; In 0.12 -0.04 2.08; In 0.99 1.34 -1.38; Ga -1.37 -0.79 -2.08; O -0.23 -2.19 -1.42; In 1.88 -1.77 -0.82; O 2.45 1.50 0.23; O -0.47 0.69 -2.79; In -2.92 0.37 0.64; In -0.83 -2.91 0.47; O -0.52 -1.99 2.31; O 2.20 -0.19 -2.21; O -2.85 0.02 -1.35; O 0.25 1.98 2.65; O -2.10 0.28 2.56; O 0.17 3.27 -0.62; O -2.75 -1.89 0.78; O 2.07 -0.78 2.64; In 1.31 3.03 1.14", "imaginary_wavenumber_cm⁻¹": 93}, "end": {"it_is": "an oxide ion", "its_anions": [{"atom": "O", "its_metals_(and_how_many_O_each_has)": "Zn at 1.95 Å (5 O), In at 2.05 Å (5 O), In at 2.14 Å (6 O), In at 2.47 Å (6 O)", "Bader_charge_e": -1.27}]}, "end_over_the_start_eV": {"r²SCAN": 0.03, "HSE06": 0.14, "DD-PBE0": 0.16, "HISS": 0.26, "HSE06, relaxed": 0.13}, "barrier_eV": {"r²SCAN": 0.35, "HSE06": 0.33, "DD-PBE0": 0.33, "HISS": 0.32, "HSE06, relaxed": 0.32}, "barrier's_range_across_methods": {"eV": 0.04, "percent_of_their_mean": 11}, "zero-point_change_eV": 0.01, "other_saddles_that_slow_it": [{"over_r²SCAN's_highest_eV": {"r²SCAN": -0.16, "HSE06": -0.09, "DD-PBE0": -0.08, "HISS": 0.01}, "imaginary_wavenumber_cm⁻¹": 86, "zero-point_change_eV": -0.01, "prefactor_THz": {"100 °C": 61.0, "250 °C": 65.0, "400 °C": 66.0}}], "rates": {"100 °C": {"prefactor_THz": 31.0, "log10_of_the_rate_per_second": {"r²SCAN": 8.7, "HSE06": 9.1, "DD-PBE0": 9.1, "HISS": 8.9, "HSE06, relaxed": 9.2}, "range_in_decades": 0.5}, "250 °C": {"prefactor_THz": 35.0, "log10_of_the_rate_per_second": {"r²SCAN": 10.1, "HSE06": 10.4, "DD-PBE0": 10.4, "HISS": 10.2, "HSE06, relaxed": 10.5}, "range_in_decades": 0.3}, "400 °C": {"prefactor_THz": 37.0, "log10_of_the_rate_per_second": {"r²SCAN": 10.9, "HSE06": 11.1, "DD-PBE0": 11.1, "HISS": 11.0, "HSE06, relaxed": 11.1}, "range_in_decades": 0.2}}, "notes": ["Its rates count the other saddle given too, while the barrier and the prefactor beside them are those of r²SCAN's highest alone. A height over it is from single points at both saddles, as the search left them, with spin tested only at a narrow gap. Relaxed HSE06 takes HSE06's."]}, {"hop": "the spare oxide ion moves on", "the_spare's_place_moves,_whichever_O_takes_it,_by_Å": 3.53, "saddles_on_the_way": 4, "film's_change": {"furthest_move": "O by 2.73 Å", "move_over_0.5_Å": "7 O, 1 Zn, 1 In and 1 Ga", "bonds_broken": "4 In–O, 1 Ga–O and 3 Zn–O", "bonds_made": "5 In–O, 1 Ga–O and 3 Zn–O"}, "saddle": {"its_unstable_mode_moves_most": "O", "moving_O's_metals": "In at 2.02 Å (5 O), In at 2.06 Å (5 O), In at 2.54 Å (6 O)", "atoms_within_3.5_Å_of_the_moving_O_xyz": "O 0.00 0.00 0.00; In 1.61 0.98 -0.71; In 0.02 -1.90 -0.79; In -0.45 1.35 2.10; O -2.21 0.77 1.10; O 1.60 -0.86 -2.04; O 0.97 2.43 0.85; In -2.30 1.33 -0.99; O -0.41 -2.62 1.12; O -0.79 2.82 -1.08; O -0.01 -0.38 3.15; Ga 0.67 -1.93 2.45", "imaginary_wavenumber_cm⁻¹": 94}, "end": {"it_is": "an oxide ion", "its_anions": [{"atom": "O", "its_metals_(and_how_many_O_each_has)": "In at 2.09 Å (5 O), In at 2.15 Å (5 O), In at 2.23 Å (6 O)", "Bader_charge_e": -1.26}]}, "end_over_the_start_eV": {"r²SCAN": 0.63, "HSE06": 0.82, "DD-PBE0": 0.87, "HISS": 1.16, "HSE06, relaxed": 0.8}, "barrier_eV": {"r²SCAN": 0.93, "HSE06": 1.04, "DD-PBE0": 1.08, "HISS": 1.33, "HSE06, relaxed": 1.02}, "barrier's_range_across_methods": {"eV": 0.4, "percent_of_their_mean": 37}, "zero-point_change_eV": -0.04, "rates": {"100 °C": {"prefactor_THz": 15.0, "log10_of_the_rate_per_second": {"r²SCAN": 0.6, "HSE06": -0.9, "DD-PBE0": -1.4, "HISS": -4.7, "HSE06, relaxed": -0.6}, "range_in_decades": 5.4}, "250 °C": {"prefactor_THz": 13.0, "log10_of_the_rate_per_second": {"r²SCAN": 4.1, "HSE06": 3.1, "DD-PBE0": 2.7, "HISS": 0.3, "HSE06, relaxed": 3.2}, "range_in_decades": 3.8}, "400 °C": {"prefactor_THz": 12.0, "log10_of_the_rate_per_second": {"r²SCAN": 6.1, "HSE06": 5.3, "DD-PBE0": 5.0, "HISS": 3.1, "HSE06, relaxed": 5.4}, "range_in_decades": 3.0}}}], "barriers_of_the_other_hops_that_were_found,_in_r²SCAN_at_the_lower_cutoff_eV": [1.21, 1.85, 2.08, 2.11]}, {"charge": "0", "start": {"it_is": "a peroxide ion", "bonds": ["O–O at 1.494 Å"], "its_anions": [{"atom": "O", "its_metals_(and_how_many_O_each_has)": "Ga at 2.09 Å (5 O), In at 2.29 Å (5 O)", "Bader_charge_e": -0.7}, {"atom": "O", "its_metals_(and_how_many_O_each_has)": "In at 2.18 Å (5 O), In at 2.19 Å (6 O)", "Bader_charge_e": -0.74}]}, "other_charges'_lowest_forms,_with_electrons_at_the_conduction_edge": {"−1": {"away_Å": 6.2, "over_this_start,_with_that_move_but_no_barrier_eV": {"r²SCAN": -0.55, "HSE06": -0.51, "DD-PBE0": -0.89, "HISS": -0.97, "HSE06, relaxed": -0.55}}, "−2": {"away_Å": 6.2, "over_this_start,_with_that_move_but_no_barrier_eV": {"r²SCAN": -1.19, "HSE06": -1.59, "DD-PBE0": -2.35, "HISS": -2.59, "HSE06, relaxed": -1.63}}}, "search": "36 relaxations at neighbouring places, 19 NEBs and 25 saddles, some of which may be the same", "hops": [{"hop": "the O–O bond passes to another pair of O", "saddles_on_the_way": 1, "film's_change": {"furthest_move": "O by 1.88 Å", "move_over_0.5_Å": "3 O and 1 Ga", "bonds_broken": "1 In–O and 1 Ga–O", "bonds_made": "2 In–O"}, "saddle": {"its_unstable_mode_moves_most": "O", "bonds": ["O–O at 1.759 Å"], "its_anions": [{"atom": "O", "its_metals_(and_how_many_O_each_has)": "Ga at 1.95 Å (5 O), In at 2.39 Å (6 O)", "Bader_charge_e": -0.65}, {"atom": "O", "its_metals_(and_how_many_O_each_has)": "Ga at 1.91 Å (4 O), Ga at 2.05 Å (5 O), In at 2.18 Å (5 O)", "Bader_charge_e": -0.96}], "moving_O's_metals": "Ga at 1.95 Å (5 O), In at 2.39 Å (6 O)", "atoms_within_3.5_Å_of_the_moving_O_xyz": "O 0.00 0.00 0.00; O -0.19 1.52 -0.86; Ga -1.53 0.01 -1.22; O 0.34 -2.05 0.44; In 2.19 -0.81 0.49; Ga 1.61 1.41 -1.46; O -0.70 -1.26 -2.21; O -2.94 -0.20 0.03; O 2.72 1.16 0.00; O 1.57 -0.73 2.48; O 0.46 2.32 1.93; In -0.97 2.91 0.63; O 2.03 -0.07 -2.46; Ga -2.65 0.11 1.86; O -1.55 -1.00 2.78; In 0.55 -2.95 -1.47; In 0.11 -2.29 2.51", "imaginary_wavenumber_cm⁻¹": 286}, "end": {"it_is": "a peroxide ion", "bonds": ["O–O at 1.497 Å"], "its_anions": [{"atom": "O", "its_metals_(and_how_many_O_each_has)": "Ga at 1.85 Å (4 O), In at 2.48 Å (6 O)", "Bader_charge_e": -0.69}, {"atom": "O", "its_metals_(and_how_many_O_each_has)": "Ga at 1.87 Å (4 O), In at 2.17 Å (6 O)", "Bader_charge_e": -0.72}]}, "end_over_the_start_eV": {"r²SCAN": 0.81, "HSE06": 0.72, "DD-PBE0": 0.71, "HISS": 0.62, "HSE06, relaxed": 0.69}, "barrier_eV": {"r²SCAN": 1.25, "HSE06": 1.53, "DD-PBE0": 1.56, "HISS": 1.74, "HSE06, relaxed": 1.55}, "barrier's_range_across_methods": {"eV": 0.48, "percent_of_their_mean": 32}, "zero-point_change_eV": -0.03, "rates": {"100 °C": {"prefactor_THz": 14.0, "log10_of_the_rate_per_second": {"r²SCAN": -3.8, "HSE06": -7.5, "DD-PBE0": -7.9, "HISS": -10.3, "HSE06, relaxed": -7.8}, "range_in_decades": 6.5}, "250 °C": {"prefactor_THz": 12.0, "log10_of_the_rate_per_second": {"r²SCAN": 1.0, "HSE06": -1.6, "DD-PBE0": -1.9, "HISS": -3.6, "HSE06, relaxed": -1.8}, "range_in_decades": 4.6}, "400 °C": {"prefactor_THz": 12.0, "log10_of_the_rate_per_second": {"r²SCAN": 3.7, "HSE06": 1.6, "DD-PBE0": 1.4, "HISS": 0.1, "HSE06, relaxed": 1.5}, "range_in_decades": 3.6}}}], "barriers_of_the_other_hops_that_were_found,_in_r²SCAN_at_the_lower_cutoff_eV": [1.43, 1.45, 1.77, 1.9, 2.03, 2.31], "notes": ["In r²SCAN, HSE06, DD-PBE0, HISS and relaxed HSE06, another charge's lowest form lies under the top of every hop that was found, so it may sooner change its charge in a film that has free electrons. Doing so in place may take more."]}], "note_on_the_runs": "A run of rough relaxations has up to four, with the time of all and the steps of the longest.", "run_times": ["rough r²SCAN relaxations of a search, in our DFT code, 15 runs (172 atoms): 211 to 1,421 s each on 4 vCPUs (AMD EPYC, Intel Xeon).", "rough r²SCAN bands, with their saddles and descents, in our DFT code, 42 runs (172 atoms): 239 to 11,346 s each on 4 vCPUs (AMD EPYC, Intel Xeon).", "r²SCAN saddle search and single point, in our DFT code, 3 runs (172 atoms): 251 to 417 s each on 8 vCPUs (AMD EPYC, Intel Xeon).", "single points in HSE06, DD-PBE0, HISS, with the search for lower states, in our DFT code, 6 runs (172 atoms): 43 to 55 s each on one H100.", "HSE06 saddle search and single point, in our DFT code, 3 runs (172 atoms): 31 to 41 s each on one H100.", "r²SCAN relaxation and single point, in our DFT code, 3 runs (172 atoms): 181 to 522 s each on 8 vCPUs (AMD EPYC, Intel Xeon).", "HSE06 relaxation and single point, in our DFT code, 3 runs (172 atoms): 25 to 46 s each on one H100.", "the whole cell's rough r²SCAN force constants, by finite differences, in our DFT code, 7 runs (172 atoms): 184 to 271 s each on one H100.", "single points in r²SCAN, HSE06, DD-PBE0, HISS, with the search for lower states, in our DFT code, 3 runs (172 atoms): 42 to 52 s each on one H100."]}